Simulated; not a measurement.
{"material": "amorphous Si₉₂Ta₈ oxide", "family": "silicate, aluminate and oxynitride glasses", "design": {"Al": 0, "Mg": 0, "Sr": 0, "La": 0, "Y": 0, "Sc": 0, "Ta": 8, "Ti": 0, "nitrogen": 0}, "nominal_atomic_percent": {"Si": 30.26, "Ta": 2.63, "O": 67.11}, "method": "One small cell of this glass, which a learned potential quenched from the melt. r²SCAN in the DFT code relaxed the atoms without spin, in a cell whose volume the potential had set, and HSE06 was run on the result. A gap lies between a cell's highest filled and lowest empty levels at Γ, so tail and defect states count. The formation energy is from the elements' crystals and O₂ and N₂ molecules, with no correction. The quench is many orders of magnitude faster than any real melt's, and the glass has no hydrogen or pores, so a deposited film may be denser or lighter. This composition may crystallise or unmix when it is really melted.", "check_against_measurements": "None of these values has been checked against measurements.", "atoms_in_the_cell": {"O": 53, "Si": 24, "Ta": 2}, "shows_crystalline_order": false, "formation_energy_ev_per_atom": -2.912, "r2scan_gap_ev": 5.0, "hse06_gap_ev": 6.195, "relaxation": {"converged": true, "steps": 19, "energy_change_ev": -0.167, "largest_force_left_ev_per_angstrom": 0.063}, "structure_from_the_learned_potential": {"cubic_cell_side_angstrom": 10.674, "positions_angstrom": {"O": [[6.576, 2.939, 2.884], [7.573, 9.178, 7.505], [0.924, 4.339, 9.839], [2.878, 9.669, 1.244], [3.676, 1.031, 6.233], [3.928, 7.517, 8.146], [9.578, 3.618, 8.2], [1.963, 8.186, 9.814], [0.719, 2.943, 3.537], [2.452, 4.622, 1.213], [4.875, 2.932, 4.85], [8.682, 0.804, 8.496], [5.885, 7.22, 3.274], [0.639, 10.466, 10.538], [9.379, 1.301, 3.755], [7.275, 4.48, 0.769], [9.71, 7.759, 6.559], [9.661, 6.093, 9.341], [0.703, 5.615, 7.595], [8.997, 8.906, 9.55], [3.472, 6.881, 2.239], [6.587, 5.023, 4.497], [4.51, 3.358, 7.354], [10.54, 1.708, 1.279], [6.008, 4.9, 9.192], [4.121, 9.672, 9.641], [9.037, 3.43, 2.284], [2.61, 9.765, 4.681], [4.589, 4.537, 2.785], [5.026, 6.531, 5.796], [4.472, 9.023, 6.111], [6.812, 10.494, 9.775], [2.357, 3.278, 5.66], [7.638, 6.878, 10.466], [5.253, 8.781, 1.309], [5.026, 0.666, 0.749], [5.692, 2.277, 9.416], [8.579, 9.988, 5.343], [5.378, 6.257, 0.722], [2.276, 5.084, 3.746], [0.279, 1.737, 9.047], [0.769, 9.499, 2.587], [2.484, 9.694, 7.54], [7.434, 7.523, 5.36], [7.442, 1.866, 0.682], [2.45, 7.069, 6.115], [3.609, 3.998, 9.661], [10.301, 7.705, 0.659], [2.099, 2.191, 0.112], [0.368, 10.478, 5.072], [0.253, 5.028, 5.15], [9.785, 1.633, 6.407], [0.642, 7.852, 4.46]], "Si": [[9.725, 1.968, 8.014], [3.975, 7.499, 6.516], [2.281, 3.796, 10.524], [7.577, 3.175, 1.64], [6.253, 1.18, 10.477], [3.271, 10.135, 6.136], [10.128, 2.323, 2.725], [1.39, 4.011, 4.553], [6.594, 5.632, 10.553], [10.529, 4.875, 8.746], [5.652, 3.865, 3.804], [8.033, 10.011, 8.832], [4.978, 3.64, 8.891], [6.26, 6.609, 4.733], [3.196, 5.28, 2.463], [0.69, 1.408, 10.586], [1.117, 9.371, 4.16], [8.335, 8.598, 6.184], [9.634, 0.551, 5.174], [3.087, 8.766, 8.792], [4.319, 9.887, 0.572], [5.026, 7.311, 1.899], [3.828, 2.654, 6.054], [9.161, 7.396, 10.174]], "Ta": [[0.576, 6.692, 6.008], [1.133, 8.96, 0.761]]}}, "structure_relaxed_by_dft": {"cubic_cell_side_angstrom": 10.674, "positions_angstrom": {"O": [[6.503, 2.93, 2.848], [7.487, 9.159, 7.427], [0.921, 4.223, 9.868], [2.785, 9.938, 0.994], [3.737, 1.075, 6.207], [4.019, 7.518, 8.088], [9.733, 3.493, 8.094], [2.05, 8.217, 9.736], [0.6, 3.05, 3.603], [2.433, 4.616, 1.228], [4.856, 3.062, 4.86], [8.685, 0.736, 8.321], [5.857, 7.268, 3.226], [0.356, 10.363, 0.127], [9.119, 1.607, 4.057], [7.135, 4.53, 0.783], [9.607, 7.576, 6.726], [9.563, 5.908, 9.325], [0.775, 5.643, 7.71], [8.993, 8.812, 9.39], [3.413, 6.914, 2.224], [6.64, 5.076, 4.404], [4.431, 3.407, 7.375], [10.385, 1.595, 1.56], [5.872, 4.921, 9.207], [4.284, 9.631, 9.598], [8.96, 3.516, 2.276], [2.585, 9.819, 4.757], [4.613, 4.641, 2.757], [5.067, 6.546, 5.723], [4.524, 9.041, 6.056], [6.906, 10.49, 9.774], [2.329, 3.28, 5.657], [7.588, 6.885, 10.386], [5.107, 8.897, 1.39], [5.066, 0.742, 0.656], [5.801, 2.266, 9.301], [8.88, 9.93, 5.471], [5.305, 6.389, 0.663], [2.295, 5.099, 3.764], [0.159, 1.626, 9.318], [1.122, 8.897, 2.575], [2.591, 9.727, 7.545], [7.476, 7.587, 5.249], [7.465, 1.926, 0.64], [2.496, 7.064, 6.106], [3.595, 3.703, 9.781], [10.314, 7.629, 0.472], [1.935, 2.113, 0.377], [0.36, 0.076, 4.313], [0.283, 5.113, 5.205], [10.252, 1.416, 6.498], [0.509, 8.128, 4.847]], "Si": [[9.858, 1.835, 8.042], [4.031, 7.518, 6.464], [2.234, 3.662, 10.622], [7.511, 3.223, 1.621], [6.324, 1.199, 10.408], [3.351, 10.173, 6.139], [9.96, 2.412, 2.901], [1.38, 4.064, 4.579], [6.501, 5.681, 10.528], [10.566, 4.779, 8.752], [5.655, 3.932, 3.77], [8.032, 9.961, 8.739], [4.946, 3.592, 8.907], [6.295, 6.653, 4.657], [3.183, 5.309, 2.457], [0.533, 1.312, 0.193], [1.176, 9.379, 4.107], [8.384, 8.547, 6.203], [9.764, 0.58, 5.157], [3.217, 8.772, 8.756], [4.304, 9.995, 0.512], [4.959, 7.386, 1.889], [3.822, 2.702, 6.043], [9.132, 7.308, 10.052]], "Ta": [[0.603, 6.717, 6.137], [1.178, 8.835, 0.691]]}}, "run_times": ["a learned potential's quench at 7 K/ps in LAMMPS, 4 melts to a run, 4 runs (398 to 402 atoms): 3,990 to 4,940 s each on 4 vCPUs (AMD EPYC).", "a learned potential's quench of 6 small cells in LAMMPS (79 atoms): 240 s on 4 vCPUs (AMD EPYC).", "r²SCAN relaxation, 6 runs (79 atoms): 26 to 91 s each on 16 vCPUs (AMD EPYC, Intel Xeon).", "r²SCAN single point, 6 runs (79 atoms): 6 to 10 s each on 16 vCPUs (AMD EPYC).", "HSE06 single point, 6 runs (79 atoms): 16 to 27 s each on 16 vCPUs (AMD EPYC, Intel Xeon)."]}